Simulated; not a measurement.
{"formula": "GdY3S6", "space_group": "P2_1/m", "property": "magnetic ordering temperature, exchange couplings and magnons", "method": {"name": "r²SCAN fit to collinear orders' energies, with a classical Monte Carlo", "program": "The DFT code and UppASD 6.0.2", "known_error": "Our tests had too few crystals with such spins to give its error."}, "notes": ["These values belong to the calculated collinear order, which may well not be the real one, and another order would have others.", "The couplings are from the energies of collinear orders, with the relaxed crystal held. 12 runs were made, in cells of up to 40 atoms. The k-meshes have 10 to 20 points.", "The Curie–Weiss temperature is much rougher than an ordering temperature, and can have the wrong sign where couplings compete.", "A coupling's neighbours are the number of such pairs that an atom of its first site has, on average.", "With the same couplings, quantum spins S would have mean-field and Curie–Weiss temperatures (S + 1)/S times as large as these classical ones.", "The model leaves out the spins' dipolar energy, which matters where they order at a few kelvin.", "The remaining notes are on the crystal's structure and ground state.", "The gap in r²SCAN is typically 20 to 30% too narrow, by our tests.", "r²SCAN can choose the wrong magnetic order, or give one to a crystal that really has none."], "caution": "Some of these results are doubtful; see the notes after them.", "structure": {"cell": {"a": 11.037, "b": 3.96, "c": 11.304, "beta": 108.68}, "sites": [["Gd", "2e", 0.0455, 0.25, 0.1911], ["Y", "2e", 0.1611, 0.25, 0.5845], ["Y", "2e", 0.4348, 0.25, 0.3317], ["Y", "2e", 0.682, 0.25, 0.0031], ["S", "2e", 0.112, 0.25, 0.9622], ["S", "2e", 0.3975, 0.25, 0.5623], ["S", "2e", 0.4771, 0.25, 0.1124], ["S", "2e", 0.7428, 0.25, 0.7756], ["S", "2e", 0.8081, 0.25, 0.2509], ["S", "2e", 0.9183, 0.25, 0.5972]], "relaxed_in": "r²SCAN", "starting_structure": "a guess, made by putting other elements into another crystal's structure, and relaxing or resizing it with learned potentials"}, "values": {"curie_temperature_K": null, "mean_field_temperature_K": null, "curie_weiss_temperature_K": 2.6, "model_keeps_the_order": null, "magnon_bandwidth_meV": null, "mean_spins_with_what_they_induce_μB": {"Gd": 7.0}, "chief_couplings": [{"pair": "Gd–Gd", "distance_Å": 3.96, "neighbours": 2, "J_meV": 0.17}, {"pair": "Gd–Gd", "distance_Å": 4.56, "neighbours": 2, "J_meV": 0.16}, {"pair": "Gd–Gd", "distance_Å": 7.63, "neighbours": 2, "J_meV": 0.01}, {"pair": "Gd–Gd", "distance_Å": 10.41, "neighbours": 2, "J_meV": 0.0}]}, "ground_state": {"method": "r²SCAN", "program": "dft", "energy_above_hull_meV_per_atom": 3, "magnetic_order": "ferromagnetic", "kind_of_order_is_decided_in_this_method": false}, "notes_on_the_results": {"notes": ["They are fitted to E = −Σ J e·e over pairs of unit vectors, so a positive J favours parallel spins. There are 4 couplings, out to 10.4 Å, which take in those of longer bonds. The fit has no separate term for 2 bonds within that reach, the shortest at 7.22 Å, so their couplings are either missing or taken in by others. The model lacks a coupling between spins two steps apart along a row of neighbours, at 7.9 Å, which no order in a merely doubled cell can show. The fit misses the energies by 0.00 meV per spin, where those energies span 0.51 meV per spin.", "All of one atom's couplings add up to: Gd +0.68 meV.", "Cooled in UppASD, the model ends in another collinear order, 0.01 meV per spin below this order. That gain is 1.6% of the cooled state's energy. In that state the Gd–Gd pairs at 10.41 Å that are parallel in this order have a mean cosine of −1.00. The gain is under twice what the fit misses its own energies by, so it doesn't show which state is really lower.", "In a classical Monte Carlo (UppASD) the cooled state orders at 1.0 K, against 2.7 K in mean field. Since that state isn't the collinear order that was calculated, neither of its temperatures is given as a value. In one direction its order has next to no stiffness, since its layers or chains are hardly coupled or since couplings cancel, and a lone layer or chain of such spins never quite orders. So the Monte Carlo's figure is only an estimate: the temperature at which the order spreads across the finite sample that was simulated, or across one of its layers. Whether and where the real crystal orders would depend on its anisotropy and on quantum fluctuations, which are left out.", "The remaining notes are on the crystal's structure and ground state.", "The magnetic order is undecided, since the lowest states are too close to rank with confidence."]}, "run_times": {"this_property": ["r²SCAN single point, 2 runs (20 atoms, 20 k-points, spin-polarised): 36 to 49 s each on 4 vCPUs (Intel Xeon).", "r²SCAN single point, 10 runs (40 atoms, spin-polarised): from 15 s (10 k-points) to 34 s (12 k-points) on 16 vCPUs (Intel Xeon), summing to 3.8 min.", "UppASD, classical Heisenberg Monte Carlo temperature scan with the model's ground state (2 spins and 8 couplings per cell, supercells of some thousands of spins): 29 s on 16 vCPUs (AMD EPYC).", "Together these used 74 vCPU-minutes."]}}